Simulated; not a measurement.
{"property": "local vibrational modes of a defect", "host": "rutile TiO₂", "formula": "TiO2", "defect": "Al on a site of Ti paired with an interstitial H", "symbol": "Al_Ti–H_i", "charge": "0", "space_group_of_the_host": "P4_2/mnm", "series": ["Local modes of an interstitial H paired with another defect, in rutile TiO₂", "Local modes of Al_Ti–H_i in rutile TiO₂, by charge", "Local modes of Al_Ti–H_i(0) across hosts"], "method": "Every value is calculated by DFT, and not measured, in the plane-wave PAW program VASP 6.6.1, and is in the meta-GGA r²SCAN unless it's under another method's name. The cell has 78 sites, on the lattice of r²SCAN in our DFT code, with one mean-value k-point, a cutoff of 500 eV and the PAW files Al, H_GW, O_GW_new and Ti_sv_GW. Each run began with a rough one in PBEsol. The form and spin that it starts from were the lowest at this charge in HSE06, in a search of many sites, shapes and spins in our DFT code, on an earlier build, in which this charge is stable for some Fermi levels. That leaves out states whose carrier spreads into the host's bands. Such a search misses a lower form in about 4% of cases. r²SCAN relaxed that start, and moved each light atom (H#2 and Al#1) by ±0.02 Å along three axes. The other force constants began as the perfect supercell's in r²SCAN, with guessed springs for new bonds. Those that a local mode needs were then calculated, by further moves along it, until at least 95% of it lay along calculated moves. That analysis is by our own code. To compare methods, the screened hybrid HSE06 and the GGAs PBEsol and RPBE were each set to relax the defect in that cell, and to move it there along the highest of those modes, up to three (only the highest of a degenerate set), allowing for a small change in their shape. All keep that one lattice. Each method's own would change its values. A stretch's anharmonic levels solve Schrödinger's equation on r²SCAN's curve along that mode alone. That leaves out its coupling to bends, rotation and the neighbours' own motion, which matters most for H between two atoms or in a strong hydrogen bond. There is no dispersion term, spin–orbit coupling, temperature or zero-point expansion of the lattice.", "lab_check": "For modes of H, r²SCAN passed a check against 43 measured lines, mostly stretches, in Si, Ge, III–V and II–VI compounds and oxides. Taking the anharmonic fundamental where one is given, it was 3.3% off on average and 12% at worst, and its changes between defects in one host were 15% off, with the right sign in all 61 that were over 3%. Ten of those stretches have only a harmonic value, which was 5% too high on average. With the same anharmonic shifts, HSE06 was about 4% off (mostly too high), PBEsol 6% (mostly too low) and RPBE 3%. For modes of heavier atoms, r²SCAN passed a check against 45 measured lines in semiconductors, with none in an oxide. It found no mode for one. Its harmonic values of the rest were 2.0% off on average and 9% at worst, and its changes between defects in one host were 8% off, with the right sign in 269 of the 270 that were over 3%. HSE06 was about 2% off, and PBEsol and RPBE 3 to 4% too low. Over both H and heavier atoms, 45 isotope shifts were 4.6% off. Most of the measured lines were read in abstracts, reviews and tables, and no mode in a gap of the host's bands was among them.", "known_error": "In 95 defects in oxides, nitrides and other crystals with wide gaps, a cell of about twice this size changed local modes by 0.5% on average and 2.6% at most, but for one that relaxed otherwise. A 2×2×2 k-mesh changed those of about 120 defects by 0.2% on average and 3% at most. Harder PAW files at 950 eV changed 115 defects' modes by 0.5% on average and 7% at most. Moving every atom changed three defects' by at most 0.2%. A mode near a band's edge can count as local in one cell and not in another, and one can be missed if it's weakly localised, above all in a gap, or if it lies mostly on a displaced neighbour. Under 1,000 cm⁻¹ HSE06's values, which come from its forces, are now and then rough. ", "definitions": "A local mode here lies outside the perfect crystal's phonon bands (over 1% above their top, or in a gap and 2.5% clear of them), and has at least 30% of its kinetic energy on the light atoms and their neighbours. The defect's other atoms may have modes of their own, which are given apart, and only where they were calculated and lie over 2% above the bands. The point group is that of the atoms within about 3 Å of the defect, to 0.05 Å. Modes that it makes degenerate are given as one, at their mean, since the cell's shape and its k-points can split them, and can lower the point group too. Wavenumbers are harmonic unless they're called anharmonic, and are for each element's commonest isotope. Whether a mode shows in infrared absorption or Raman scattering isn't calculated. A light atom's force constants and own wavenumbers are with every other atom held, along its three principal axes, and aren't lines of a spectrum. Its quartiles are those of the wavenumbers among which its kinetic energy along that axis is shared once all atoms move. Inside the host's bands these are rough, since they rest mostly on the perfect crystal's force constants, and are no sharp lines. A small v is a vacancy.", "notes": ["In r²SCAN the perfect supercell has unstable modes, down to 63i cm⁻¹, so the host may itself distort about the defect.", "HSE06 gave no result. Its relaxation stopped with forces of 0.06 eV/Å."], "structure_in_r²SCAN": {"shape": "One Al lies on a 6-fold site of Ti, with 6 O at 1.88 to 1.95 Å and 1 H at 2.34 Å. One H lies between the sites, with 1 O at 0.98 Å. Those two atoms are 2.34 Å apart.", "point_group": "C1", "atoms_Å": {"Al#1": "0.000 0.000 0.000", "H#2": "1.818 -0.223 -1.453", "O#3": "1.046 -0.819 -1.430", "O#4": "-0.871 0.869 1.426", "O#5": "-0.868 0.851 -1.462", "O#6": "0.910 -0.898 1.416", "O#7": "-1.318 -1.403 -0.033", "O#8": "1.390 1.363 -0.021", "Ti#9": "2.359 -2.537 -1.485", "O#10": "3.681 0.830 -1.495"}, "largest_force_left_eV/Å": 0.008}, "electrons_in_r²SCAN": {"net_spin_μB": 0, "least_gap_within_one_spin_at_the_k_point_eV": 2.59, "energies_of_other_net_spins_above_it_unrelaxed_eV": {"2 μB": 2.58}}, "top_of_the_host's_phonon_bands_in_r²SCAN": "835 cm⁻¹, from the force constants of a perfect cell of 144 sites. Those lack the long-range field of the longest longitudinal optical waves, which may lie higher, or in a gap. Without that field a gap among the optical bands can also close, and a mode in it then isn't listed.", "local_modes": [{"r²SCAN_wavenumber_cm⁻¹": 3552, "degeneracy": 1, "lies": "325% above the host's phonon bands", "motion": "It mainly stretches O#3–H#2.", "shares_of_its_kinetic_energy": {"H#2": 0.94, "O#3": 0.06}, "moves_for_a_longest_of_1": {"H#2": "0.79 0.62 -0.03", "O#3": "-0.05 -0.04 0.00"}, "changes_of_bonds_with_those_moves": {"H#2–O#3": 1.06, "H#2–Ti#9": 0.42, "Al#1–H#2": 0.57}, "direction_of_H#2's_move": "89° from the c axis", "isotopes_in_r²SCAN": [{"change": "D in place of H at H#2", "wavenumber_cm⁻¹": 2584, "shift_cm⁻¹": -968.4, "ratio_of_H's_to_D's": 1.375}, {"change": "¹⁸O in place of ¹⁶O at O#3", "wavenumber_cm⁻¹": 3541, "shift_cm⁻¹": -11.2}], "anharmonic_in_r²SCAN": {"fundamental_cm⁻¹": 3355, "change_from_the_harmonic_%": -5.5, "first_overtone_cm⁻¹": 6496, "fundamental_with_D_cm⁻¹": 2481, "ratio_of_H's_to_D's": 1.352, "change_in_O#3–H#2_in_Å_and_energy_in_eV": ["-0.255 2.897", "-0.127 0.493", "0.000 0.000", "0.127 0.265", "0.255 0.796", "0.382 1.350", "0.509 1.808"]}, "by_method_cm⁻¹": {"r²SCAN": 3552, "PBEsol": 3356, "RPBE": 3469}, "methods'_range_as_%_of_their_mean": 5.7}, {"r²SCAN_wavenumber_cm⁻¹": 1067, "degeneracy": 1, "lies": "28% above the host's phonon bands", "motion": "H#2 moves across its bond to O#3: a bend, or wag.", "shares_of_its_kinetic_energy": {"H#2": 0.93, "O#3": 0.03}, "moves_for_a_longest_of_1": {"H#2": "-0.61 0.78 0.13"}, "changes_of_bonds_with_those_moves": {"H#2–Ti#9": 0.91, "Al#1–H#2": -0.64}, "direction_of_H#2's_move": "83° from the c axis", "isotopes_in_r²SCAN": [{"change": "D in place of H at H#2", "no_value": "It then mixes with other modes, or no longer counts as local."}, {"change": "¹⁸O in place of ¹⁶O at O#3", "wavenumber_cm⁻¹": 1065, "shift_cm⁻¹": -1.7}], "by_method_cm⁻¹": {"r²SCAN": 1067, "PBEsol": 1020, "RPBE": 1037}, "methods'_range_as_%_of_their_mean": 4.5}], "light_atoms_in_r²SCAN": [{"atom": "H#2", "neighbours_Å": {"O#3": 0.976, "Ti#9": 2.377}, "angle_between_them_°": 65, "nearest_N_O_or_F_that_it_faces": "O#10, at 2.14 Å from it and 3.11 Å from O#3, with an angle of 172° at the H", "principal_axes": [{"axis": "-0.79 -0.62 0.03", "force_constant_eV/Å²": 44.1, "own_wavenumber_cm⁻¹": 3451, "quartiles_cm⁻¹": [3550, 3550, 3550]}, {"axis": "-0.61 0.78 0.11", "force_constant_eV/Å²": 4.03, "own_wavenumber_cm⁻¹": 1042, "quartiles_cm⁻¹": [1070, 1070, 1070]}, {"axis": "0.09 -0.07 0.99", "force_constant_eV/Å²": 2.09, "own_wavenumber_cm⁻¹": 751, "quartiles_cm⁻¹": [720, 820, 820]}], "harmonic_zero_point_energy_saved_by_D_meV": 93}, {"atom": "Al#1", "neighbours_Å": {"O#4": 1.883, "O#5": 1.901, "O#6": 1.909, "O#7": 1.926, "O#8": 1.946, "O#3": 1.952, "H#2": 2.338}, "principal_axes": [{"axis": "-0.11 0.05 0.99", "force_constant_eV/Å²": 20.7, "own_wavenumber_cm⁻¹": 457, "quartiles_cm⁻¹": [340, 470, 510]}, {"axis": "0.84 -0.54 0.12", "force_constant_eV/Å²": 15.0, "own_wavenumber_cm⁻¹": 388, "quartiles_cm⁻¹": [270, 370, 420]}, {"axis": "-0.54 -0.84 -0.02", "force_constant_eV/Å²": 12.5, "own_wavenumber_cm⁻¹": 355, "quartiles_cm⁻¹": [250, 320, 380]}]}], "bonds_by_method_Å": {"H#2–O#3": {"r²SCAN": 0.976, "PBEsol": 0.993, "RPBE": 0.982}, "H#2···O#10": {"r²SCAN": 2.141, "PBEsol": 2.093, "RPBE": 2.117}, "mean from Al#1 to O#4, O#5, O#6, O#7, O#8 and O#3": {"r²SCAN": 1.92, "PBEsol": 1.926, "RPBE": 1.918}}, "host_crystal": {"primitive_cell_Å": ["0.0000 0.0000 2.9532", "4.5962 0.0000 0.0000", "0.0000 4.5962 0.0000"], "supercell_matrices": {"78 sites": [[-1, -2, 0], [3, 0, -1], [0, -1, 2]]}}, "run_times": ["r²SCAN relaxation, force constants and local modes, in VASP, in the small cell (79 atoms): 9,594 s on 16 vCPUs (AMD EPYC).", "another method's or cell's relaxation and displacements, in VASP, with no result: 5,173 s on 32 vCPUs (AMD EPYC).", "PBEsol relaxation and displacements, in VASP, in the small cell (79 atoms): 1,957 s on 16 vCPUs (Intel Xeon).", "RPBE relaxation and displacements, in VASP, in the small cell (79 atoms): 2,017 s on 16 vCPUs (AMD EPYC).", "r²SCAN single point at another spin, in VASP, in the small cell (79 atoms): 499 s on 16 vCPUs (AMD EPYC)."]}